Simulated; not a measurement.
{"formula": "Fr2Se2", "space_group": "Immm", "property": "effective masses", "method": {"name": "r²SCAN+rVV10 without spin–orbit coupling or phonons, as the bare bands' conductivity masses, averaged over each edge's carriers at 300 K", "program": "The DFT code and BoltzTraP2 26.3.1", "known_error": "In our tests against HSE06 with spin–orbit coupling, r²SCAN's mean masses were 8% off for the electrons of 12 semiconductors and 13% off for the holes of nine, which were mostly too light."}, "notes": ["A carrier's mass is the harmonic mean over directions.", "The distance to the next band is the least at one k-point, among the states within 0.1 eV of the edge.", "Spin–orbit coupling on its heavy atoms can change the masses markedly.", "Coordinates of k are in the reciprocal axes of the conventional cell.", "The remaining notes are on the crystal's structure and ground state.", "Nearly all the compounds of Fr from which the hull is built are copies of like elements' compounds, so a missing competing phase is likelier than usual.", "The gap in r²SCAN+rVV10 is typically 20 to 30% too narrow, by our tests."], "structure": {"cell": {"a": 5.34, "b": 7.809, "c": 9.468}, "sites": [["Fr", "4i", 0, 0, 0.2647], ["Se", "4g", 0, 0.3467, 0]], "relaxed_in": "r²SCAN+rVV10", "starting_structure": "a guess, made by putting other elements into another crystal's structure, with its cell estimated from like compounds, by learned potentials and a fit to DFT's volumes"}, "values": {"electron_mass_mₑ": 0.6, "electron_masses_by_direction_mₑ": {"along b": 0.52, "along c": 0.62, "along a": 0.7}, "electron_density_of_states_mass_mₑ": 0.93, "effective_density_of_conduction_states_at_300_K_per_cm3": 2.2e+19, "conduction_bottom_at": "near k = (0, 0.42, 0)", "distance_to_the_next_conduction_band_eV": 1.43, "hole_mass_mₑ": 1.3, "hole_masses_by_direction_mₑ": {"along b": 1.0, "along c": 1.3, "along a": 1.9}, "hole_density_of_states_mass_mₑ": 1.3, "effective_density_of_valence_states_at_300_K_per_cm3": 3.8e+19, "valence_top_at": "Γ", "distance_to_the_next_valence_band_eV": 0.35}, "ground_state": {"method": "r²SCAN+rVV10", "program": "dft", "energy_above_hull_meV_per_atom": 37, "magnetic_order": "none"}, "notes_on_the_results": {"notes": ["The remaining notes are on the crystal's structure and ground state.", "The crystal lies 37 meV per atom above another structure of this formula, one built by analogy with a form of CsTe, in space group Pbam."]}, "run_times": {"this_property": ["r²SCAN+rVV10 single point with band energies, 2 runs (4 atoms, 45 k-points): 7 s (bands at 1 k-point) and 14 s (bands at 54 k-points) on 4 vCPUs (AMD EPYC).", "r²SCAN+rVV10 single point with band energies, 4 runs (4 atoms, 45 k-points): from 11 s (bands at 255 k-points) to 14 s (bands at 320 k-points) on 16 vCPUs (AMD EPYC), summing to 50 s.", "BoltzTraP2, band interpolation and Boltzmann transport (4 atoms, 3 bands, 479 irreducible k-points): 4 s on 4 vCPUs (Intel Xeon).", "Together these used 15 vCPU-minutes."]}}